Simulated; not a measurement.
{"formula": "La5Ir3Al2", "space_group": "I2_13", "property": "Bader charges", "method": {"name": "r²SCAN, with Bader's analysis of the density", "program": "our DFT code", "known_error": "In our tests on over 100 crystals, our DFT code's and VASP's mean charges of an element differed by 0.01 e in the median, and by about 0.3 e at most, in perchlorates, where our DFT code's match a calculation with all the electrons."}, "notes": ["Sites are numbered by element in the order of the structure's list, and are given only where an element's atoms differ by 0.05 e or more.", "A Bader charge is not an oxidation state: in a salt it's usually smaller, and in an alloy it also counts how the atoms share the space.", "Our own script averages the atoms' charges, and gives any maximum of the density on a bond between two like atoms of a non-metal or metalloid to those atoms.", "Electrons between the atoms, as in an electride, count as an atom's unless the density has a maximum there.", "The values leave out spin–orbit coupling."], "caution": "The crystal's structure or ground state is in some doubt; see the notes after the results.", "values": {"mean_charges_e": {"La": 1.22, "Ir": -2.66, "Al": 0.94}, "charges_of_unlike_sites_e": {"La1": 1.15, "La2": 1.26}, "mean_basin_volumes_Å3": {"La": 24.0, "Ir": 34.3, "Al": 14.6}}, "structure": {"cell": {"a": 10.025}, "sites": [["La", "8a", 0.1069, 0.1069, 0.1069], ["La", "12b", 0.438, 0, 0.25], ["Ir", "12b", 0.8656, 0, 0.25], ["Al", "8a", 0.2992, 0.2992, 0.2992]], "relaxed_in": "r²SCAN", "starting_structure": "a guess, made by putting other elements into another crystal's structure, and relaxing or resizing it with learned potentials"}, "ground_state": {"method": "r²SCAN", "program": "our DFT code", "energy_above_hull_meV_per_atom": 0, "magnetic_order": "ferromagnetic"}, "notes_on_the_results": {"notes": ["The remaining notes are on the crystal's structure and ground state.", "DFT often gives a metal weak moments that the real one lacks, so this one's may not be real."]}, "run_times": {"this_property": ["Our DFT code, r²SCAN single point with Bader charges (20 atoms, 6×6×6 k-mesh, spin-polarised): 89 s on 16 vCPUs (AMD EPYC)."]}}